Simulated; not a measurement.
{"property": "nucleation of a metal on a surface: a small cluster, flat against heaped", "metal": "Mn", "atoms": 5, "substrate": "α-cristobalite SiO₂(101) with 4.9 F per nm²", "series": ["Mn clusters on α-cristobalite SiO₂(101) with 4.9 F per nm², by the number of atoms", "Clusters of 5 atoms on α-cristobalite SiO₂(101) with 4.9 F per nm², by the metal", "Clusters of 5 Mn atoms, by the substrate"], "slab": "The slab was cut from the bulk crystal, with two sheets of tetrahedra. Its lowest layers are held at the bulk's places, and their cut bonds are capped with H. Its top was annealed with the learned potential PET-MAD-S 1.6, and r²SCAN+rVV10 then chose among several forms. Its cell has 104 atoms.", "method": "Plane-wave PAW DFT, with a dipole correction, a 2×2 k-mesh and 0.03 eV of Gaussian smearing, from which the energies are extrapolated to none. r²SCAN+rVV10 (cutoff 570 eV) chose the structures. PBEsol (510 eV) and rev-vdW-DF2 (510 eV) relaxed those again wherever they give a value, with no wider search. All are on r²SCAN+rVV10's lattice. In the DFT code each final energy had a search for lower electronic states with collinear spins, which doesn't try every magnetic order. There is no spin–orbit, zero-point or thermal term, and no vibrations were calculated. The free atom is in each method's lowest state, which needn't be the real atom's.", "search": "The learned potentials PET-MAD-S v1.6.0 and PET-OMat-S v1.0.0 (with D3) and a third one relaxed 486 random, grown and altered starts, and any that split or came within 4.3 Å of its periodic image was dropped. r²SCAN+rVV10 at 450 eV on a 1×1 k-mesh shifted off Γ began to relax 24 of their low structures, and went on with 9, of which 5 had the full settings. A potential also chose some of the relaxations' steps, but every structure here ends on DFT's own forces (at most 0.06 eV/Å, or 0.08 in the other relaxed methods).", "definitions": "A cluster is heaped if an atom sits on top of others, or stands over 1.2 Å above one and clearly further from the slab, so an upright one counts. Any other is called flat, and can be tilted, puckered or even three-dimensional. Either may be a saddle. One under which a bond of the slab has parted counts apart, as reacted. Reactions, alloying and defects weren't searched for. But for their difference, the energies are of the lower of flat and heaped, and a positive binding is a gain.", "known_errors": "This method missed our own marks against measurements. In r²SCAN+rVV10, dimers' binding on metals had a median error of 47% (0.09 eV; always guessing the measured median gives 34%), too strong in 6 of 14, with the right sign in 10 of 11 changes over 0.1 eV. Lone atoms' binding, nearly all on metals, had a median error of 26% (0.53 eV; always guessing the measured median gives 15%), too strong in 21 of 26, with the right sign in 48 of 62 changes over 0.1 eV. Whether the flat cluster of six is the lower gave the observed wetting in 50 of 59 pairs, and wrongly said 'wets' in 9 and 'does not wet' in 0, while guessing that metals alone are wetted gets 50. No nitride, silica or passivated face was among these. A search of twice the effort from another seed, on 25 random pairs of this sort, ended over 0.1 eV lower for 8 of 129 structures and as much higher for 1 (by at most 1.2 eV, or 11% of that one's binding against free atoms). It found 6 forms that the first hadn't, and missed 3. With a denser mesh (and a metal one layer thicker) or a wider sheet, the binding per atom of 12 clusters of four against free atoms moved by at most 0.09 eV (2%). Heaped less flat moved by at most 0.11 eV (10% of its mean size), but for one case whose new search missed the lowest heap, by 2.0 eV.", "doubts": ["Some of these results are doubtful; see the notes after them."], "note": "Its flat form's atoms differ in height by 1.1 Å, so that form isn't a level layer.", "energies_eV": {"binding per atom, against lone adatoms": {"r²SCAN+rVV10": 1.29, "PBEsol": 1.82, "rev-vdW-DF2": 1.38}, "binding of the last atom, against a lone adatom": {"r²SCAN+rVV10": 2.28, "PBEsol": 3.38, "rev-vdW-DF2": 2.73}, "binding per atom, against free atoms": {"r²SCAN+rVV10": 1.44, "PBEsol": 1.88, "rev-vdW-DF2": 1.52}, "binding against two clusters, of 3 and 2 atoms": {"r²SCAN+rVV10": 2.81, "PBEsol": 3.53, "rev-vdW-DF2": 3.18}}, "agreement_on_the_sign": {"binding per atom, against lone adatoms": "all 3 methods agree"}, "changes_of_form": ["In PBEsol the flat cluster became heaped.", "In rev-vdW-DF2 the flat cluster became heaped.", "Of the flat structures that r²SCAN+rVV10 followed, 3 became heaped. So the one that is given may be barely stable, or a saddle."], "reacted_over_the_lowest_intact_in_r²SCAN+rVV10_eV": -0.13, "structures_in_r²SCAN+rVV10": {"surface_cell_ang": [[12.86, 0.0], [-2.05, 12.69]], "flat": {"shape": "three-dimensional", "raised_atoms": 0, "distances_between_neighbours_ang": [2.53, 2.57, 2.59, 2.62, 2.63, 2.63, 2.72], "each_atom's_nearest_in_the_slab_ang": ["F 3.90", "F 2.86", "O 2.53, F 2.57", "F 3.32", "F 3.45"], "heights_over_the_clean_slab's_highest_atom_but_H_ang": [2.06, 1.9, 0.98, 2.13, 2.0], "largest_move_of_a_slab_atom_but_H_ang": 0.24, "bader_charge_e": 0.24, "atoms'_Hirshfeld_moments_muB": [4.8, 4.5, -4.1, 4.4, -4.6], "moment_of_the_cell_muB": 5.0, "highest_filled_and_lowest_empty_level_on_the_mesh_from_the_vacuum_eV": [-3.56, -2.97], "binding_within_the_cluster_lifted_off_and_frozen_eV": 4.69, "binding_of_that_frozen_cluster_to_the_slab_eV": 0.63, "distance_to_its_periodic_image_ang": 8.6, "atoms_from_its_middle_ang": ["Mn 2.48 -1.21 0.25", "Mn 0.62 0.77 0.09", "Mn -1.62 -0.08 -0.84", "Mn 0.01 -1.78 0.32", "Mn -1.49 2.30 0.18"], "nearest_slab_atoms_ang": ["O -2.32 0.36 -3.23", "F -3.79 -1.06 -1.81", "F 1.81 1.62 -2.37", "Si -3.65 -0.55 -3.30", "F -0.13 -4.32 -1.81"]}, "heaped": {"shape": "three-dimensional", "raised_atoms": 2, "distances_between_neighbours_ang": [2.55, 2.57, 2.59, 2.6, 2.62, 2.63, 2.65, 2.73, 2.76], "each_atom's_nearest_in_the_slab_ang": ["F 3.61", "Si 4.43", "O 2.05", "F 2.05", "F 2.35"], "heights_over_the_clean_slab's_highest_atom_but_H_ang": [2.01, 3.04, 0.56, 1.13, 1.18], "largest_move_of_a_slab_atom_but_H_ang": 1.54, "bader_charge_e": 1.22, "atoms'_Hirshfeld_moments_muB": [-4.7, -4.7, 3.9, 4.5, -4.2], "moment_of_the_cell_muB": -5.0, "highest_filled_and_lowest_empty_level_on_the_mesh_from_the_vacuum_eV": [-3.89, -3.24], "binding_within_the_cluster_lifted_off_and_frozen_eV": 5.81, "binding_of_that_frozen_cluster_to_the_slab_eV": 1.4, "distance_to_its_periodic_image_ang": 8.9, "atoms_from_its_middle_ang": ["Mn 2.04 0.58 0.43", "Mn -0.48 0.39 1.45", "Mn -0.04 1.02 -1.03", "Mn -2.00 -0.60 -0.45", "Mn 0.49 -1.40 -0.40"], "nearest_slab_atoms_ang": ["F -3.07 -0.59 -2.20", "O -0.33 1.68 -2.95", "F 1.83 -2.95 -1.56", "Si -1.73 0.53 -2.80", "O 0.87 -1.61 -3.49", "Si 2.14 -2.48 -3.06", "Si 0.64 2.40 -4.01"]}, "reacted": {"shape": "three-dimensional", "distances_between_neighbours_ang": [2.56, 2.59, 2.6, 2.71, 2.72, 2.79, 2.8, 2.9, 2.91], "each_atom's_nearest_in_the_slab_ang": ["F 1.96", "F 2.34", "F 1.98", "F 4.39", "F 2.40"], "heights_over_the_clean_slab's_highest_atom_but_H_ang": [3.67, 1.55, 1.09, 3.57, 1.67], "slab_bonds_parted": {"F–Si": 1}, "largest_move_of_a_slab_atom_but_H_ang": 2.91, "bader_charge_e": 1.39, "atoms'_Hirshfeld_moments_muB": [4.6, 4.6, -4.4, -4.5, 4.6], "moment_of_the_cell_muB": 5.0, "highest_filled_and_lowest_empty_level_on_the_mesh_from_the_vacuum_eV": [-4.19, -3.31], "distance_to_its_periodic_image_ang": 10.3, "atoms_from_its_middle_ang": ["Mn 0.67 0.68 1.36", "Mn 0.62 -1.30 -0.76", "Mn 1.14 1.40 -1.22", "Mn -1.01 -1.25 1.26", "Mn -1.43 0.47 -0.64"], "nearest_slab_atoms_ang": ["F 1.80 2.05 0.53", "F 1.46 -2.21 -2.73", "F -2.41 1.04 -2.76", "Si 1.51 2.22 -3.54"]}}, "lone_adatom": {"binding_against_the_free_atom_eV": {"r²SCAN+rVV10": 0.15, "PBEsol": 0.06, "rev-vdW-DF2": 0.14}, "in_r²SCAN+rVV10": {"each_atom's_nearest_in_the_slab_ang": ["F 3.74"], "heights_over_the_clean_slab's_highest_atom_but_H_ang": [1.7], "largest_move_of_a_slab_atom_but_H_ang": 0.02, "bader_charge_e": 0.08, "atoms'_Hirshfeld_moments_muB": [5.0], "moment_of_the_cell_muB": 5.0, "highest_filled_and_lowest_empty_level_on_the_mesh_from_the_vacuum_eV": [-4.7, -2.9]}}, "free_atom's_unpaired_electrons": {"r²SCAN+rVV10": 5.0, "PBEsol": 5.0, "rev-vdW-DF2": 5.0, "HSE06+D3(BJ)": 5.0}, "clean_slab_in_r²SCAN+rVV10": {"band_edges_from_the_vacuum_on_a_2x2_mesh_through_Gamma_eV": [-9.39, -2.32]}, "other_runs": "Those of the lone adatom, the clean slab and the other references are in this pair's record of two atoms, and each smaller cluster's in its own.", "notes_on_the_results": {"doubts": ["With 5 Mn, a flat structure that was about 0.9 eV lower on the rough settings didn't keep that form as it was relaxed further. So the flat one that is left lies high, and the energies that would rest on it are left out.", "With 2, 4 and 5 Mn a reacted structure lies lower in r²SCAN+rVV10, so the intact ones that the energies use are only metastable."]}, "run_times": ["relaxations with a learned potential, and not DFT, 5 runs (109 atoms): 1 to 13 s each on one shared H100.", "search for a cluster's structures on the learned potential PET-MAD-S v1.6.0 (109 atoms): 1,268 s on 8 vCPUs (AMD EPYC).", "search for a cluster's structures on the learned potential PET-OMat-S v1.0.0 (109 atoms): 828 s on 8 vCPUs (AMD EPYC).", "r²SCAN+rVV10 points of a first look at a cluster, in the DFT code, 10 runs (109 atoms): 167 to 1,081 s each on 8 vCPUs (AMD EPYC, AMD EPYC 9755, Intel Xeon).", "r²SCAN+rVV10 points of a first look at a cluster (first steps chosen on PET-OMat-S v1.0.0, corrected to them), in the DFT code, 11 runs (109 atoms): 286 to 891 s each on 8 vCPUs (AMD EPYC, AMD EPYC 9755, Intel Xeon).", "r²SCAN+rVV10 points of a first look at a cluster (first steps chosen on PET-MAD-S v1.6.0, corrected to them), in the DFT code, 3 runs (109 atoms): 597 to 1,124 s each on 8 vCPUs (AMD EPYC 9755, Intel Xeon).", "r²SCAN+rVV10 points that relax a cluster, in the DFT code, 5 runs (109 atoms): 299 to 1,754 s each on 8 vCPUs (AMD EPYC, AMD EPYC 9755, Intel Xeon).", "r²SCAN+rVV10 points that relax a cluster (first steps chosen on PET-OMat-S v1.0.0, corrected to them), in the DFT code, 4 runs (109 atoms): 688 to 2,467 s each on 8 vCPUs (AMD EPYC, AMD EPYC 9755).", "r²SCAN+rVV10 points that relax a cluster, with the search for lower states, in the DFT code, 4 runs (109 atoms): 402 to 3,291 s each on 16 vCPUs (AMD EPYC, Intel Xeon).", "r²SCAN+rVV10 points that relax a cluster, with the search for lower states (first steps chosen on PET-OMat-S v1.0.0, corrected to them), in the DFT code (109 atoms): 2,894 s on 16 vCPUs (AMD EPYC).", "PBEsol points that relax a cluster, with the search for lower states (first steps chosen on PET-OMat-S v1.0.0, corrected to them), in the DFT code (109 atoms): 1,361 s on 16 vCPUs (Intel Xeon).", "PBEsol points that relax a cluster, with the search for lower states, in the DFT code, 2 runs (109 atoms): 287 to 827 s each on 16 vCPUs (AMD EPYC).", "rev-vdW-DF2 points that relax a cluster, with the search for lower states (first steps chosen on PET-OMat-S v1.0.0, corrected to them), in the DFT code (109 atoms): 2,156 s on 16 vCPUs (Intel Xeon).", "r²SCAN+rVV10 single points of a cluster lifted off its slab, with the search for lower states, in the DFT code, 2 runs (5 atoms): 265 to 708 s each on 8 vCPUs (AMD EPYC).", "rev-vdW-DF2 points that relax a cluster, with the search for lower states, in the DFT code (109 atoms): 729 s on 16 vCPUs (AMD EPYC)."]}